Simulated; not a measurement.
{"series": "Paramagnetic pairs with Ge on a site of Ga in wurtzite GaN, at the charge +1", "what_changes": "its partner (a small v is a vacancy)", "about": "These values are gathered from the members' own records, and the series may have further members that aren't given here. A pair of members is compared in the methods that have both. The methods disagree on it if two put it in opposite orders, each by more than any stated margin, and it's otherwise too close to tell if one is within that margin. Signs are counted likewise. A percentage is null where the mean size is within the margin. Agreement between methods doesn't show that they're right.", "quantities": [{"quantity": "the principal hyperfine coupling of ⁶⁹Ga, for the shell and along the axis where it's largest in HSE06, in MHz", "methods_and_checks": ["These are calculated by DFT in VASP, in HSE06, a dielectric-dependent PBE0, r²SCAN and PBEsol, all at HSE06's static structure, with no spin–orbit coupling. Even in the hybrids, a small isotropic part can be off by tens of per cent or more for that reason, as each record's tests on radicals show. Each cell has one k-point. For the same spin density a coupling goes as 1/S. Against measured couplings, HSE06's median error in size was 7% for nuclei other than transition-metal guests' own, which passed our check, and 39% for those, which missed it: d³ and d⁵ ions were too small, and the d⁷ and d⁸ ions of Co, Ni and Cu too large."], "members": [{"member": "Ca_Ga, S = 1/2", "HSE06": -100.0, "DD-PBE0": -95.7, "r²SCAN": -94.1, "PBEsol": -58.8}, {"member": "Cd_Ga, S = 1/2", "HSE06": -95.7, "DD-PBE0": -86.9, "r²SCAN": -77.3, "PBEsol": -48.2}, {"member": "F_i, S = 1/2", "note": "never the lowest charge", "HSE06": -108.0, "DD-PBE0": -104.0, "r²SCAN": -110.0, "PBEsol": -93.4}, {"member": "Fe_Ga, S = 5/2", "HSE06": 8.95, "DD-PBE0": 9.84, "r²SCAN": 10.3, "PBEsol": 13.7}, {"member": "Li_Ga, S = 1", "HSE06": -56.1, "DD-PBE0": -54.2, "r²SCAN": -55.3, "PBEsol": -38.6}, {"member": "Mn_Ga, S = 2", "HSE06": 20.2, "DD-PBE0": 20.8, "r²SCAN": 23.9, "PBEsol": 24.1}, {"member": "N_i, S = 1/2", "HSE06": 111.0, "DD-PBE0": 105.0, "r²SCAN": 112.0, "PBEsol": 90.8}, {"member": "v_Ga, S = 3/2", "note": "another state is close", "HSE06": -37.9, "DD-PBE0": -36.5, "r²SCAN": -38.8, "PBEsol": -32.4}, {"member": "v_N, S = 1/2", "HSE06": 309.0, "DD-PBE0": 310.0, "r²SCAN": 328.0, "PBEsol": 319.0}], "agreement": {"margin": 1.0, "all methods": {"on_each_member's_sign": {"agree": 9, "disagree": 0}, "on_each_pair's_order": {"agree": 36, "disagree": 0}}, "DD-PBE0 against HSE06": {"on_each_member's_sign": {"agree": 9, "disagree": 0}, "on_each_pair's_order": {"agree": 36, "disagree": 0}, "mean_difference": 1.88, "mean_absolute_difference_as_percent_of_the_mean_size": 3.4, "mean_absolute_difference_in_changes_between_members_as_percent_of_their_mean_size": 3.0}, "r²SCAN against HSE06": {"on_each_member's_sign": {"agree": 9, "disagree": 0}, "on_each_pair's_order": {"agree": 36, "disagree": 0}, "mean_difference": 5.25, "mean_absolute_difference_as_percent_of_the_mean_size": 6.3, "mean_absolute_difference_in_changes_between_members_as_percent_of_their_mean_size": 6.0}, "PBEsol against HSE06": {"on_each_member's_sign": {"agree": 9, "disagree": 0}, "on_each_pair's_order": {"agree": 36, "disagree": 0}, "mean_difference": 13.9, "mean_absolute_difference_as_percent_of_the_mean_size": 19.5, "mean_absolute_difference_in_changes_between_members_as_percent_of_their_mean_size": 16.1}}}, {"quantity": "the principal hyperfine coupling of ¹⁴N, for the shell and along the axis where it's largest in HSE06, in MHz", "methods_and_checks": ["These are calculated by DFT in VASP, in HSE06, a dielectric-dependent PBE0, r²SCAN and PBEsol, all at HSE06's static structure, with no spin–orbit coupling. Even in the hybrids, a small isotropic part can be off by tens of per cent or more for that reason, as each record's tests on radicals show. Each cell has one k-point. For the same spin density a coupling goes as 1/S. Against measured couplings, HSE06's median error in size was 7% for nuclei other than transition-metal guests' own, which passed our check, and 39% for those, which missed it: d³ and d⁵ ions were too small, and the d⁷ and d⁸ ions of Co, Ni and Cu too large."], "members": [{"member": "Ca_Ga, S = 1/2", "HSE06": 101.0, "DD-PBE0": 94.0, "r²SCAN": 106.0, "PBEsol": 51.2}, {"member": "Cd_Ga, S = 1/2", "HSE06": 75.6, "DD-PBE0": 66.0, "r²SCAN": 62.2, "PBEsol": 33.4}, {"member": "F_i, S = 1/2", "note": "never the lowest charge", "HSE06": 110.0, "DD-PBE0": 106.0, "r²SCAN": 136.0, "PBEsol": 92.3}, {"member": "Fe_Ga, S = 5/2", "HSE06": 6.88, "DD-PBE0": 6.77, "r²SCAN": 8.24, "PBEsol": 6.1}, {"member": "Li_Ga, S = 1", "HSE06": 49.0, "DD-PBE0": 45.7, "r²SCAN": 54.1, "PBEsol": 29.0}, {"member": "Mn_Ga, S = 2", "HSE06": -7.32, "DD-PBE0": -6.44, "r²SCAN": -5.49, "PBEsol": -4.41}, {"member": "N_i, S = 1/2", "HSE06": 77.7, "DD-PBE0": 72.1, "r²SCAN": 90.4, "PBEsol": 57.1}, {"member": "v_Ga, S = 3/2", "note": "another state is close", "HSE06": 37.7, "DD-PBE0": 36.1, "r²SCAN": 44.9, "PBEsol": 28.6}, {"member": "v_N, S = 1/2", "HSE06": 30.3, "DD-PBE0": 30.2, "r²SCAN": 32.5, "PBEsol": 29.7}], "agreement": {"margin": 1.0, "all methods": {"on_each_member's_sign": {"agree": 9, "disagree": 0}, "on_each_pair's_order": {"agree": 32, "disagree": 2, "too_close_to_tell": 2}}, "DD-PBE0 against HSE06": {"on_each_member's_sign": {"agree": 9, "disagree": 0}, "on_each_pair's_order": {"agree": 36, "disagree": 0}, "mean_difference": -3.38, "mean_absolute_difference_as_percent_of_the_mean_size": 6.5, "mean_absolute_difference_in_changes_between_members_as_percent_of_their_mean_size": 8.6}, "r²SCAN against HSE06": {"on_each_member's_sign": {"agree": 9, "disagree": 0}, "on_each_pair's_order": {"agree": 36, "disagree": 0}, "mean_difference": 5.33, "mean_absolute_difference_as_percent_of_the_mean_size": 15.1, "mean_absolute_difference_in_changes_between_members_as_percent_of_their_mean_size": 23.2}, "PBEsol against HSE06": {"on_each_member's_sign": {"agree": 9, "disagree": 0}, "on_each_pair's_order": {"agree": 32, "disagree": 2, "too_close_to_tell": 2}, "mean_difference": -17.5, "mean_absolute_difference_as_percent_of_the_mean_size": 33.0, "mean_absolute_difference_in_changes_between_members_as_percent_of_their_mean_size": 43.7}}}]}